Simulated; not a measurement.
{"material": "Pnma Sr₃GeO(100) on Pm-3m BaZrO₃(110)", "family": "junctions of semiconductors and insulators", "design": {"substrate": "BaZrO3", "film": "Sr3GeO", "fit": 1}, "method": "One abrupt interface between two stoichiometric slabs in vacuum, at 0 K, with the film strained to the substrate. Indices are on the axes of each space group's standard setting. Each crystal was relaxed beforehand in r²SCAN+rVV10 in VASP. The learned potential PET-MAD ranked its faces and endings, and with D3 chose the arrangement, and but for magnetic metals and some other magnets set the film's thinning and inner displacements and each slab's far face, which DFT holds as they are. r²SCAN+rVV10 in our DFT code (PAW, 480 eV, dipole correction) relaxed up to 6 Å on each side of the interface, and the same atoms of each slab alone, for up to three pairs of endings. The values are those of the pair with the highest work of separation less the cost of its two cuts, which is the potential's less what the bare slabs gain in DFT. Band edges are those of the unstrained bulk crystals in HSE06, plus any spin–orbit shift from r²SCAN in VASP, lined up by the atoms' potentials in each slab's middle, and followed to the interface along any field there.", "check_against_measurements": {"summary": "The valence offsets were compared with published measurements on 103 pairs, whatever face was measured, and the conduction offsets on 40, many of them derived from measured gaps. They were 0.91 and 0.93 eV off (root mean square). Half of the valence offsets were within 0.38 eV, but 19 missed by over 1 eV, and the worst by 3.9 eV. Sorted afterwards, those with a face that is said to be made neutral by a partly filled plane, or with a warning of a field, did no better than predicting no change, and those with a gap of over 6 eV were about 1.2 eV off. The work and the dipole are unchecked. About a fifth of the library was added after this comparison: most of its magnets, ordered alloys and semimetals, every crystal of over 24 atoms, and those with Pr, Nd or a noble gas.", "properties": {"valence offset": {"bar": "missed, with a mean error in a change of 0.92 eV, against a bar of 0.35 and 1.76 for predicting no change", "least_change_taken_as_resolved": "0.95 eV"}, "conduction offset": {"bar": "missed, with a mean error in a change of 0.70 eV, against a bar of 0.35 and 1.42 for predicting no change", "least_change_taken_as_resolved": "0.95 eV"}}}, "warnings": ["Nothing tests how far the two crystals would react in time, or whether this interface could be grown. Other faces, endings or oxygen contents can give very different values."], "caution": "Some of these results are doubtful; see the notes after them.", "substrate": {"formula": "BaZrO3", "space_group": "Pm-3m", "lattice_lengths_A": [4.195, 4.195, 4.195], "face": "(110)", "cells_in_the_ending": 1, "outer_planes_before_relaxing": "O, BaZrO at 1.5 Å, O₂ at 3.0 Å (the cut goes through a plane of O₂, and leaves it partly filled, with O)", "on_the_relaxed_bare_face": "each element's outermost atom lies at a depth of 0.0 Å for O, 1.0 Å for Ba and 1.1 Å for Zr", "hse06_gap_eV": 4.68, "r2scan_rvv10_gap_without_spin_orbit_coupling_eV": 3.74, "spin_orbit_coupling_included": true, "bare_ionisation_energy_eV": 7.0, "bare_electron_affinity_eV": 2.32}, "film": {"formula": "Sr3GeO", "space_group": "Pnma", "lattice_lengths_A": [7.117, 10.069, 7.128], "face": "(100)", "cells_in_the_ending": 1, "outer_planes_before_relaxing": "Sr, Sr at 0.3 Å, Sr₂Ge₂O₂ at 2.0 Å (the cut goes through a plane of Sr₂, and leaves it partly filled, with Sr)", "on_the_relaxed_bare_face": "each element's outermost atom lies at a depth of 0.0 Å for Sr, 1.3 Å for O and 1.5 Å for Ge", "note": "The lattice lengths are the unstrained crystal's, and the bare levels the strained film's.", "hse06_gap_eV": 0.66, "r2scan_rvv10_gap_without_spin_orbit_coupling_eV": 0.51, "spin_orbit_coupling_included": true, "bare_ionisation_energy_eV": 2.05, "bare_electron_affinity_eV": 1.4}, "fit": "1 cell of Sr₃GeO(100) on 3 of BaZrO₃(110), with [001] along [1-11], in 74.7 Å² and 175 atoms; the film is strained by +2.1% and +1.9% in the plane and −1.0% along its normal", "values": {"valence_offset_eV": 4.57, "conduction_offset_eV": 0.55, "work_of_separation_J_per_m2": 0.79, "shortest_distance_across_A": 2.33, "interface_dipole_eV": -0.38, "alignment": "staggered (type II), with the lower conduction edge in BaZrO₃ and the higher valence edge in Sr₃GeO"}, "standard_errors": {"work_of_separation_J_per_m2": 0.06, "valence_offset_eV": 0.2, "conduction_offset_eV": 0.2, "interface_dipole_eV": 0.21, "shortest_distance_across_A": 0.06}, "definitions": {"valence_offset_eV": "The film's valence edge less the substrate's.", "conduction_offset_eV": "The film's conduction edge less the substrate's.", "work_of_separation_J_per_m2": "The energy to part the interface into two relaxed slabs, with the film still strained.", "shortest_distance_across_A": "The shortest distance between an atom of the substrate and one of the film.", "interface_dipole_eV": "How far joining raises the film's levels against the substrate's, from where a common vacuum level puts them.", "standard_errors": "Rough allowances for tied endings, a field in a slab, charge in r²SCAN's bands or a semimetal's gap on the k-mesh. They aren't statistical, and leave out the method's own error."}, "search": ["the learned potential PET-MAD, with D3's dispersion, relaxed 48 placings of 2 pairs of endings, and has a work of separation of 0.90 J/m² for this one", "BaZrO₃ ends, before relaxing and in one cell of its face, in O, BaZrO at 1.5 Å, O₂ at 3.0 Å (the cut goes through a plane of O₂, and leaves it partly filled, with O)", "Sr₃GeO ends, before relaxing and in one cell of its face, in Sr, Sr at 0.3 Å, Sr₂Ge₂O₂ at 2.0 Å (the cut goes through a plane of Sr₂, and leaves it partly filled, with Sr)"], "other_endings": ["in the same DFT with Sr₃GeO ending in Sr₂, Sr₂Ge₂O₂ at 1.6 Å, which ranks 0.04 J/m² behind: valence offset +4.66 eV, conduction offset +0.64 eV, dipole −0.26 eV and work of separation 0.68 J/m², with a bare ionisation energy of 2.08 eV for Sr₃GeO and Sr–O nearest across (its joined cell's furthest atom, of Sr, moved 0.76 Å; less sure, for charge in r²SCAN's own bands)", "another pair of endings ties with the first, in this ranking or in the potential's alone, so its values could have come first"], "bonding": "shortest distance across 2.33 Å (Sr–O, the film's atom first); contacts within 1.17 times their covalent radii and 0.7 Å of both atoms' shortest: Sr–O 6.7 per nm² at 2.33–3.01 Å", "structure": {"cell_A": [[4.195, 5.932, 0.0], [-8.389, 5.932, 0.0], [0.0, 0.0, 60.48]], "symbols": "O Ba Zr O O O Ba Zr O O O Ba Zr O O O Ba Zr O O O Ba Zr O O O Ba Zr O O O Ba Zr O O O Ba Zr O O O Ba Zr O O O Ba Zr O O O Ba Zr O O O Ba Zr O O O Ba Zr O O O Ba Zr O O O Ba Zr O O O Ba Zr O O O Ba Zr O O O Ba Zr O O O Ba Zr O O O Ba Zr O O O Ba Zr O O Sr Sr Ge Sr O O Sr Ge Sr Sr Sr Sr Ge Sr O O Sr Ge Sr Sr Sr Sr Ge Sr O O Sr Ge Sr Sr Sr Sr Ge Sr O O Sr Ge Sr Sr Sr Sr Ge Sr O O Sr Ge Sr Sr Sr Sr Ge Sr O O Sr Ge Sr Sr Sr Sr Ge Sr O O Sr Ge Sr Sr", "substrate_atoms": 105, "positions_from_the_learned_potential_A": [[-6.29, 4.79, 7.41], [-4.19, 5.99, 8.4], [-2.1, 9.12, 8.47], [-4.19, 8.73, 8.35], [-2.1, 7.27, 9.8], [-2.1, 10.19, 10.12], [-4.19, 8.91, 11.45], [-2.1, 5.97, 11.4], [-4.19, 5.91, 11.4], [-6.29, 4.45, 12.9], [-2.1, 7.42, 12.9], [-4.19, 5.93, 14.39], [-2.1, 8.9, 14.39], [-4.19, 8.9, 14.39], [-2.1, 7.42, 15.87], [-6.29, 4.45, 15.87], [-4.19, 8.9, 17.35], [-2.1, 5.93, 17.35], [-4.19, 5.93, 17.35], [-6.29, 4.45, 18.84], [-2.1, 7.42, 18.84], [-4.19, 5.93, 20.32], [-2.1, 8.9, 20.32], [-4.19, 8.9, 20.32], [-2.1, 7.42, 21.8], [-6.29, 4.45, 21.8], [-4.19, 8.92, 23.13], [-2.08, 5.95, 23.26], [-4.19, 5.93, 23.32], [-2.05, 10.16, 24.52], [-2.06, 7.22, 24.93], [-4.15, 5.95, 26.12], [-2.11, 9.02, 26.08], [-4.19, 8.74, 26.22], [-6.12, 4.63, 27.3], [2.1, 4.79, 7.41], [0.0, 0.05, 8.4], [2.1, 3.19, 8.47], [0.0, 2.8, 8.35], [-6.29, 7.27, 9.8], [2.1, 4.26, 10.12], [0.0, 2.97, 11.45], [-6.29, 5.97, 11.4], [-4.19, 11.85, 11.4], [2.1, 4.45, 12.9], [-6.29, 7.42, 12.9], [0.0, 0.0, 14.39], [2.1, 2.97, 14.39], [-0.0, 2.97, 14.39], [-6.29, 7.42, 15.87], [2.1, 4.45, 15.87], [-0.0, 2.97, 17.35], [-6.29, 5.93, 17.35], [0.0, 0.0, 17.35], [2.1, 4.45, 18.84], [-6.29, 7.42, 18.84], [0.0, 0.0, 20.32], [2.1, 2.97, 20.32], [-0.0, 2.97, 20.32], [-6.29, 7.42, 21.8], [2.1, 4.45, 21.8], [-0.02, 2.98, 23.17], [-6.31, 5.96, 23.25], [-4.2, 11.85, 23.33], [2.08, 4.18, 24.49], [-6.28, 7.16, 24.98], [-8.31, 5.9, 26.49], [2.09, 3.07, 26.07], [0.0, 2.78, 26.29], [2.11, 4.65, 27.27], [-2.09, 4.79, 7.41], [0.0, 5.99, 8.4], [-2.1, 3.19, 8.47], [0.0, 8.73, 8.35], [2.1, 7.27, 9.8], [-2.1, 4.26, 10.12], [-4.19, 2.97, 11.45], [2.1, 5.97, 11.4], [0.0, 5.91, 11.4], [-2.1, 4.45, 12.9], [-2.1, 1.48, 12.9], [-0.0, 5.93, 14.39], [-2.1, 2.97, 14.39], [-4.19, 2.97, 14.39], [-2.1, 1.48, 15.87], [-2.1, 4.45, 15.87], [-4.19, 2.97, 17.35], [2.1, 5.93, 17.35], [-0.0, 5.93, 17.35], [-2.1, 4.45, 18.84], [-2.1, 1.48, 18.84], [-0.0, 5.93, 20.32], [-2.1, 2.97, 20.32], [-4.19, 2.97, 20.32], [-2.1, 1.48, 21.8], [-2.1, 4.45, 21.8], [-4.19, 2.97, 23.17], [2.09, 5.95, 23.29], [-0.0, 5.89, 23.3], [-2.16, 4.31, 24.73], [2.06, 7.17, 25.01], [-0.04, 5.94, 26.47], [-2.1, 3.03, 26.22], [-0.04, 8.64, 26.42], [-2.21, 4.31, 27.73], [-2.14, 7.69, 53.07], [-0.89, 0.64, 53.02], [-3.53, 10.06, 51.6], [-1.42, 4.29, 51.76], [0.35, 2.31, 51.75], [-3.37, 5.92, 51.82], [-5.83, 6.79, 51.82], [0.58, 7.01, 51.57], [1.89, 4.05, 50.34], [-2.89, 7.21, 49.86], [-0.59, 1.41, 49.69], [-4.53, 3.9, 50.06], [-5.78, 7.07, 48.3], [0.32, 6.7, 48.25], [2.61, 5.53, 48.2], [-1.56, 8.52, 48.19], [-3.44, 10.34, 48.18], [-1.65, 4.09, 48.14], [1.72, 3.75, 46.63], [-2.97, 7.07, 46.63], [-0.87, 1.14, 46.29], [-4.58, 3.76, 46.29], [-3.67, 9.99, 44.79], [-1.33, 4.41, 44.74], [0.53, 2.59, 44.7], [-3.67, 5.56, 44.7], [-6.0, 6.7, 44.66], [0.54, 7.06, 44.6], [1.93, 4.05, 43.11], [-2.76, 7.36, 43.11], [-0.66, 1.43, 42.76], [-4.36, 4.04, 42.76], [-5.75, 7.05, 41.27], [0.29, 6.7, 41.21], [2.63, 5.56, 41.17], [-1.57, 8.52, 41.17], [-3.43, 10.35, 41.14], [-1.57, 4.06, 41.07], [1.72, 3.75, 39.58], [-2.97, 7.07, 39.58], [-0.87, 1.14, 39.24], [-4.58, 3.76, 39.24], [-3.67, 9.99, 37.75], [-1.33, 4.41, 37.69], [0.53, 2.59, 37.65], [-3.67, 5.56, 37.65], [-6.0, 6.7, 37.61], [0.54, 7.06, 37.55], [1.93, 4.05, 36.06], [-2.76, 7.36, 36.06], [-0.66, 1.43, 35.72], [-4.36, 4.04, 35.71], [-5.67, 7.06, 34.27], [0.28, 6.73, 34.13], [2.6, 5.58, 34.19], [-1.53, 8.55, 34.17], [-3.46, 10.32, 34.04], [-1.55, 4.04, 34.12], [1.55, 3.75, 32.74], [-2.73, 7.2, 32.07], [-0.87, 1.18, 32.01], [-4.42, 3.92, 32.4], [-3.58, 10.11, 30.85], [-1.45, 4.34, 30.18], [0.69, 2.76, 30.7], [-3.8, 5.38, 30.59], [-5.97, 6.8, 30.66], [0.42, 7.0, 30.63], [2.06, 4.49, 29.6], [-4.63, 3.67, 29.01]], "relaxed_positions_A": [[-6.29, 4.79, 7.41], [-4.19, 5.99, 8.4], [-2.1, 9.12, 8.47], [-4.19, 8.73, 8.35], [-2.1, 7.27, 9.8], [-2.1, 10.19, 10.12], [-4.19, 8.91, 11.45], [-2.1, 5.97, 11.4], [-4.19, 5.91, 11.4], [-6.29, 4.45, 12.9], [-2.1, 7.42, 12.9], [-4.19, 5.93, 14.39], [-2.1, 8.9, 14.39], [-4.19, 8.9, 14.39], [-2.1, 7.42, 15.87], [-6.29, 4.45, 15.87], [-4.19, 8.9, 17.35], [-2.1, 5.93, 17.35], [-4.19, 5.93, 17.35], [-6.29, 4.45, 18.84], [-2.1, 7.42, 18.84], [-4.19, 5.93, 20.32], [-2.1, 8.9, 20.32], [-4.19, 8.9, 20.32], [-2.1, 7.42, 21.8], [-6.29, 4.45, 21.8], [-4.2, 8.93, 23.19], [-2.08, 5.95, 23.29], [-4.19, 5.97, 23.29], [-2.01, 10.16, 24.49], [-2.03, 7.23, 24.93], [-4.14, 6.01, 26.21], [-2.12, 9.07, 26.1], [-4.19, 8.84, 26.06], [-6.12, 4.7, 27.27], [2.1, 4.79, 7.41], [0.0, 0.05, 8.4], [2.1, 3.19, 8.47], [0.0, 2.8, 8.35], [-6.29, 7.27, 9.8], [2.1, 4.26, 10.12], [0.0, 2.97, 11.45], [-6.29, 5.97, 11.4], [-4.19, 11.85, 11.4], [2.1, 4.45, 12.9], [-6.29, 7.42, 12.9], [0.0, 0.0, 14.39], [2.1, 2.97, 14.39], [0.0, 2.97, 14.39], [-6.29, 7.42, 15.87], [2.1, 4.45, 15.87], [0.0, 2.97, 17.35], [-6.29, 5.93, 17.35], [0.0, 0.0, 17.35], [2.1, 4.45, 18.84], [-6.29, 7.42, 18.84], [0.0, 0.0, 20.32], [2.1, 2.97, 20.32], [0.0, 2.97, 20.32], [-6.29, 7.42, 21.8], [2.1, 4.45, 21.8], [-0.05, 2.97, 23.25], [-6.3, 5.96, 23.28], [-4.2, 11.85, 23.29], [2.02, 4.18, 24.48], [-6.3, 7.17, 24.97], [-8.33, 5.98, 26.55], [2.09, 3.09, 26.1], [-0.02, 2.81, 26.26], [2.09, 4.68, 27.24], [-2.09, 4.79, 7.41], [0.0, 5.99, 8.4], [-2.1, 3.19, 8.47], [0.0, 8.73, 8.35], [2.1, 7.27, 9.8], [-2.1, 4.26, 10.12], [-4.19, 2.97, 11.45], [2.1, 5.97, 11.4], [0.0, 5.91, 11.4], [-2.1, 4.45, 12.9], [-2.1, 1.48, 12.9], [0.0, 5.93, 14.39], [-2.1, 2.97, 14.39], [-4.19, 2.97, 14.39], [-2.1, 1.48, 15.87], [-2.1, 4.45, 15.87], [-4.19, 2.97, 17.35], [2.1, 5.93, 17.35], [0.0, 5.93, 17.35], [-2.1, 4.45, 18.84], [-2.1, 1.48, 18.84], [0.0, 5.93, 20.32], [-2.1, 2.97, 20.32], [-4.19, 2.97, 20.32], [-2.1, 1.48, 21.8], [-2.1, 4.45, 21.8], [-4.17, 2.95, 23.24], [2.09, 5.94, 23.32], [-0.01, 5.92, 23.23], [-2.16, 4.3, 24.71], [2.04, 7.21, 24.97], [-0.05, 5.98, 26.52], [-2.12, 3.07, 26.28], [-0.04, 8.7, 26.4], [-2.19, 4.46, 27.66], [-2.12, 7.67, 53.03], [-0.87, 0.62, 52.97], [-3.51, 10.04, 51.56], [-1.4, 4.27, 51.71], [0.38, 2.29, 51.7], [-3.35, 5.9, 51.78], [-5.81, 6.76, 51.77], [0.6, 6.99, 51.52], [1.91, 4.03, 50.29], [-2.87, 7.18, 49.82], [-0.57, 1.39, 49.65], [-4.5, 3.88, 50.02], [-5.76, 7.05, 48.26], [0.34, 6.68, 48.2], [2.63, 5.51, 48.15], [-1.54, 8.5, 48.14], [-3.41, 10.32, 48.14], [-1.63, 4.07, 48.1], [1.74, 3.73, 46.59], [-2.95, 7.04, 46.59], [-0.85, 1.11, 46.24], [-4.55, 3.73, 46.24], [-3.65, 9.97, 44.75], [-1.31, 4.39, 44.69], [0.56, 2.57, 44.65], [-3.64, 5.53, 44.65], [-5.98, 6.68, 44.61], [0.56, 7.03, 44.55], [1.95, 4.02, 43.06], [-2.73, 7.34, 43.06], [-0.64, 1.4, 42.72], [-4.34, 4.02, 42.72], [-5.73, 7.03, 41.23], [0.32, 6.68, 41.17], [2.65, 5.53, 41.13], [-1.54, 8.5, 41.13], [-3.41, 10.32, 41.09], [-1.55, 4.03, 41.03], [1.74, 3.73, 39.54], [-2.95, 7.04, 39.54], [-0.85, 1.11, 39.19], [-4.55, 3.73, 39.19], [-3.65, 9.97, 37.7], [-1.31, 4.39, 37.64], [0.56, 2.57, 37.6], [-3.64, 5.53, 37.6], [-5.98, 6.68, 37.56], [0.56, 7.03, 37.5], [1.95, 4.02, 36.01], [-2.73, 7.34, 36.01], [-0.64, 1.4, 35.67], [-4.34, 4.02, 35.67], [-5.67, 6.99, 34.12], [0.34, 6.74, 34.13], [2.65, 5.57, 34.12], [-1.5, 8.51, 34.1], [-3.45, 10.26, 34.02], [-1.5, 4.06, 34.05], [1.53, 3.78, 32.71], [-2.63, 7.17, 32.05], [-0.79, 1.19, 31.96], [-4.38, 3.98, 32.41], [-3.46, 10.06, 30.8], [-1.45, 4.32, 30.12], [0.72, 2.77, 30.7], [-3.75, 5.38, 30.59], [-5.85, 6.87, 30.66], [0.51, 7.02, 30.49], [2.12, 4.45, 29.56], [-4.75, 3.71, 29.07]], "largest_force_eV_per_A": 0.063}, "notes_on_the_results": {"warnings": ["BaZrO₃'s bare levels, and so the dipole, are those of its partly filled plane, and may be far from a real surface's. So may the line-up, where the crystals hardly bond.", "Sr₃GeO's bare levels, and so the dipole, are those of its partly filled plane, and may be far from a real surface's. So may the line-up, where the crystals hardly bond.", "In r²SCAN's narrower gaps the two crystals' bands overlap, so charge that passes between them may make the offsets too small."]}, "run_times": ["structure search with the learned potential PET-MAD and D3 (175 atoms): 486 s on 16 vCPUs (AMD EPYC).", "r²SCAN+rVV10 potentials and edges of a bulk crystal in our DFT code, 2 runs (5 to 20 atoms): 5 to 9 s each on 16 vCPUs (AMD EPYC).", "HSE06 band edges of a bulk crystal in our DFT code (5 atoms): 5 s on 16 vCPUs (AMD EPYC).", "HSE06 band edges of a bulk crystal in our DFT code (20 atoms): 9 s on 60 vCPUs (AMD EPYC).", "r²SCAN+rVV10 relaxation of a slab in our DFT code, 5 runs (70 to 175 atoms): 66 to 648 s each on 16 vCPUs (AMD EPYC, Intel Xeon).", "r²SCAN+rVV10 single point of a slab in our DFT code, 5 runs (70 to 175 atoms): 66 to 271 s each on 16 vCPUs (AMD EPYC)."]}